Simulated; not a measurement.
{"reaction": "Cu(acac)2 + Al(C2H5)3 → Cu(C2H5)(acac) + Al(C2H5)2(acac)", "what": "Exchange of ligands in the gas: acac on Cu changes places with C2H5 on the Al of Al(C2H5)3.", "abbreviations": {"acac": "acetylacetonate, C5H7O2"}, "about": "One reaction of two uncharged molecules in the gas. The first is a precursor for atomic layer or chemical vapour deposition, a fragment of one or the product of its earlier exchanges, and the other a co-reactant, etchant, by-product or radical that it may meet. Such reactions run where doses overlap, and are only analogues of those on a surface. The reaction was listed by rule, so the same pair may react faster in another way, and its molecules may never have been made. Each is taken as a monomer, though some, such as BH3 and many of Al's, dimerise. Formulas show which atoms are joined, and no multiple bonds.", "method": {"program": "PySCF 2.15.1, in Gaussian basis sets with density fitting. Elements beyond Kr have scalar-relativistic core potentials, and lighter ones no relativity.", "search": "The learned potential OrbMol-v2 searched each molecule's shapes, conformers and spins. It sought the path from random guesses with the bonds half made, and by drawing the free molecules together, and followed each saddle down on both sides. Isomers of one complex are taken to interconvert freely.", "structures": "The lowest few forms of each molecule and the lowest path's saddles were relaxed in ωB97X-D3(BJ), in def2-TZVP with def2-SVP on C and H. So were that path's intermediates, and the reactants' complex and the deepest one where the potential binds them by over 34 kJ/mol, in one whole spin. That functional also gave the harmonic vibrations (by finite differences), the dipoles, the Mayer bond orders and the Hirshfeld charges, whose free atoms are spherical, spin-restricted Hartree–Fock ones.", "energies": "Single points on those structures in def2-TZVPD, with no counterpoise correction. ωB97M-V is the main method, and each molecule has the spin that is lowest in it. Open shells are unrestricted, and so is a singlet saddle, pair's complex or molecule with a partly filled d shell, where ωB97X-D3(BJ) finds that lower. Those states were tested for stability only in that functional, from which the others start. The d⁰ molecules of Cr, Ru and Os were tested too, unless a doubt says otherwise, but are taken as open shells only where all four functionals prefer that by 8 kJ/mol or more, since exact exchange favours it. Other singlet molecules are restricted and untested. r²SCAN has no exact exchange, and usually puts barriers too low. Spin–orbit coupling is left out, but for the levels of free O, OH and halogen atoms, which are from separate first-order PBE0 runs in our DFT code.", "thermal_terms": "Ideal gases at 1 bar, of rigid rotors with unscaled harmonic vibrations, each in one conformer. The entropy of modes under about 100 cm⁻¹ is damped by Grimme's formula. All the methods share these terms.", "rates": "Transition-state theory from the free reactants over each saddle, with Eckart's tunnelling. That is in series with their meeting, as hard spheres 5 Å across, and with the products' parting, by detailed balance with such a meeting (or for a single product, with its falling apart at kT/h). They're forward rates, in the limit of high pressure, with any complex in a steady state. An error of 10 kJ/mol changes one eightfold at 300 °C. The shared entropies' error can be tenfold too, and isn't in the spread."}, "known_errors": ["Against measurements on small molecules, ωB97M-V missed three of our five marks. Its reaction enthalpies are off by 7 kJ/mol on average (8%) in 27 cases with no transition metal, which passed, and by 20 (24%) in 14 with one, which missed. Its 16 rates of abstraction are off threefold on average, which passed. Its 12 other rates are off twentyfold, and their changes between like cases by 106%, which missed. The worst are its only two of transition metals: Ti(NMe2)4 with NH3 is ten million times too slow, for no known reason, and Fe(CO)4 with H2, which changes spin, 20,000 times too fast. Its 20 activation energies are off by 7 kJ/mol (42%), which missed. In that order CCSD(T), which lacks that Ti case, is off by 6%, 16%, elevenfold, eightfold and 21%. Four more cases have no calculated rate. Nearly all the rates are of silanes and germanes, and none is of Mo, W, Ru, Rh or Ir, nor of an exchange between centres, a silylation, an addition to an oxo or a transfer of O.", "In 47 random cases with a rate, most of them small, a separate search from other random starts gave one over ten times higher in 1 (2%), by 300,000 times, and over ten times lower in 2.", "DFT refines only the potential's lowest saddle for a stage, unless that fails. "], "molecules": {"Cu(acac)2": {"spin": "doublet", "reacting_bonds": ["Cu–O 1.92 Å, order 0.58; summed over that group's 2 donor atoms, 1.16"], "charges_e": ["Cu +0.65"], "dipole_D": 0.0, "symmetry_number": 4}, "Al(C2H5)3": {"spin": "singlet", "reacting_bonds": ["Al–C 1.96 Å, order 1.03"], "charges_e": ["Al +0.57"], "dipole_D": 0.0, "symmetry_number": 3}, "Cu(C2H5)(acac)": {"spin": "doublet", "reacting_bonds": ["Cu–C 1.92 Å, order 0.99"], "charges_e": ["Cu +0.56"], "dipole_D": 2.12, "symmetry_number": 1}, "Al(C2H5)2(acac)": {"spin": "singlet", "reacting_bonds": ["Al–O 1.85 Å, order 0.67; summed over that group's 2 donor atoms, 1.35"], "charges_e": ["Al +0.49"], "dipole_D": 4.34, "symmetry_number": 2}}, "reaction_enthalpy_at_298_K_kJ_mol": {"ωB97M-V": -108.4, "PW6B95-D3(BJ)": -108.5, "PBE0-D3(BJ)": -105.6, "r²SCAN-D4": -112.0, "range": "6.4 kJ/mol, 6% of their mean size", "signs": "agree"}, "of_which_zero_point_kJ_mol": 1.6, "reaction_entropy_at_298_K_J_mol_K": 10.5, "ωB97M-V_reaction_free_energy_at_1_bar_kJ_mol": {"100 °C": -112.5, "200 °C": -113.9, "300 °C": -115.3, "400 °C": -116.8}, "paths": [{"whole_spin": "doublet", "tries": 444, "path": "The lowest that one search found. A lower one may exist.", "another_search": "Those tries were in two searches, and the other's path is 0.5 powers of ten slower at 300 °C in ωB97M-V.", "stages": [{"saddle_between": "the reactants' complex and an intermediate with both the old and the new bonds, by descents on the potential, whose saddle is like this one", "imaginary_mode_cm-1": "109i", "enthalpy_over_the_free_reactants_at_298_K_kJ_mol": {"ωB97M-V": -24.9, "PW6B95-D3(BJ)": -27.5, "PBE0-D3(BJ)": -17.3, "r²SCAN-D4": -23.7, "range": "10.2 kJ/mol, 44% of their mean size", "signs": "agree"}, "of_which_zero_point_kJ_mol": 8.0, "entropy_at_298_K_J_mol_K": -223.8, "parting": ["Cu–O 1.98 Å, order 0.36; summed over that group's 2 donor atoms, 0.88", "Al–C 2.17 Å, order 0.52"], "forming": ["Cu–C 2.12 Å, order 0.62", "Al–O 2.01 Å, order 0.38"], "other_bonds_between_the_two": ["Cu–Al 2.57 Å, order 0.17", "O–Al 2.28 Å, order 0.22"], "charge_on_the_first_reactants_atoms_e": 0.22, "spin_on_them": 0.87, "structure_Å": "Cu 0.00 0.00 0.00; C 2.71 -2.72 2.29; H 3.63 -2.33 1.85; H 2.67 -2.38 3.33; H 2.71 -3.82 2.27; C 1.52 -2.13 1.55; O 1.62 -0.91 1.21; C 0.41 -2.97 1.32; H 0.49 -3.99 1.69; C -0.80 -2.65 0.66; C -1.87 -3.72 0.57; H -1.54 -4.68 1.00; H -2.15 -3.86 -0.48; H -2.76 -3.37 1.10; O -1.12 -1.56 0.11; C 1.78 -0.65 -3.81; H 1.24 0.03 -4.49; H 1.34 -1.65 -3.92; H 2.84 -0.66 -4.11; C 1.57 -0.15 -2.40; O 0.46 -0.39 -1.89; C 2.65 0.54 -1.76; H 3.61 0.56 -2.28; C 2.57 1.19 -0.54; C 3.78 1.80 0.09; H 3.59 2.85 0.33; H 4.66 1.72 -0.56; H 3.99 1.27 1.04; O 1.46 1.33 0.13; Al 1.03 1.11 2.08; C -1.05 1.12 1.47; H -0.82 2.08 1.97; H -1.56 1.50 0.57; C -2.02 0.31 2.33; H -2.81 0.95 2.77; H -1.51 -0.19 3.17; H -2.52 -0.47 1.74; C 1.07 0.17 3.83; H 0.72 -0.88 3.78; H 0.35 0.69 4.49; C 2.47 0.25 4.46; H 2.77 1.29 4.64; H 2.54 -0.28 5.43; H 3.24 -0.19 3.80; C 1.62 2.96 2.52; H 1.22 3.16 3.53; H 2.72 2.98 2.66; C 1.20 4.09 1.58; H 1.53 5.09 1.92; H 1.60 3.95 0.56; H 0.10 4.14 1.47"}, {"saddle_between": "an intermediate with both the old and the new bonds and the products' complex, by descents on the potential, whose saddle is like this one", "imaginary_mode_cm-1": "53i", "enthalpy_over_the_free_reactants_at_298_K_kJ_mol": {"ωB97M-V": -76.7, "PW6B95-D3(BJ)": -82.6, "PBE0-D3(BJ)": -70.0, "r²SCAN-D4": -79.9, "range": "12.6 kJ/mol, 16% of their mean size", "signs": "agree"}, "of_which_zero_point_kJ_mol": 8.9, "entropy_at_298_K_J_mol_K": -217.1, "parting": ["Cu–O 2.03 Å, order 0.33", "Al–C 2.23 Å, order 0.50"], "forming": ["Cu–C 2.08 Å, order 0.71", "Al–O 1.83 Å, order 0.76; summed over that group's 2 donor atoms, 0.89"], "other_bonds_between_the_two": ["Cu–Al 2.53 Å, order 0.21"], "charge_on_the_first_reactants_atoms_e": 0.2, "spin_on_them": 0.83, "structure_Å": "Cu 0.00 0.00 0.00; C 3.24 -0.42 2.66; H 3.84 -1.04 1.99; H 3.89 0.30 3.18; H 2.77 -1.09 3.40; C 2.15 0.25 1.86; O 1.34 -0.54 1.27; C 2.10 1.66 1.80; H 2.86 2.22 2.34; C 1.10 2.38 1.12; C 1.11 3.89 1.18; H 1.18 4.28 0.15; H 0.16 4.24 1.60; H 1.95 4.29 1.78; O 0.15 1.88 0.45; C 0.94 -3.62 0.31; H 0.12 -3.84 1.01; H 1.61 -2.91 0.82; H 1.47 -4.55 0.06; C 0.37 -2.94 -0.90; O -0.30 -1.87 -0.73; C 0.54 -3.49 -2.19; H 1.04 -4.46 -2.28; C 0.04 -2.90 -3.35; C 0.12 -3.63 -4.67; H 0.71 -3.03 -5.37; H -0.89 -3.72 -5.09; H 0.57 -4.63 -4.57; O -0.52 -1.75 -3.42; Al -0.19 -0.19 -2.52; C -1.75 0.39 -1.04; H -2.22 -0.19 -1.87; H -1.86 1.45 -1.29; C -2.57 0.03 0.22; H -3.64 0.24 0.07; H -2.25 0.63 1.09; H -2.48 -1.03 0.47; C 1.75 -0.06 -2.04; H 2.14 -0.81 -1.33; H 1.98 0.93 -1.61; C 2.52 -0.20 -3.37; H 2.18 0.54 -4.12; H 3.61 -0.06 -3.25; H 2.37 -1.19 -3.83; C -0.68 1.21 -3.81; H -0.27 0.93 -4.80; H -1.77 1.26 -3.96; C -0.14 2.60 -3.41; H -0.43 3.40 -4.12; H 0.96 2.60 -3.35; H -0.51 2.90 -2.42"}], "lowest_complexes_found": [{"what": "the products' complex", "enthalpy_over_the_free_reactants_at_298_K_kJ_mol": {"ωB97M-V": -155.0, "PW6B95-D3(BJ)": -153.0, "PBE0-D3(BJ)": -145.2, "r²SCAN-D4": -154.4, "range": "9.8 kJ/mol, 6% of their mean size", "signs": "agree"}, "entropy_at_298_K_J_mol_K": -186.1, "parting": ["Cu–O 2.24 Å, order 0.16", "Al–C 3.88 Å, order 0.00"], "forming": ["Cu–C 1.95 Å, order 0.97", "Al–O 1.85 Å, order 0.68; summed over that group's 2 donor atoms, 1.24"], "charge_on_the_first_reactants_atoms_e": 0.19, "spin_on_them": 0.72}, {"what": "the reactants' complex", "enthalpy_over_the_free_reactants_at_298_K_kJ_mol": {"ωB97M-V": -100.1, "PW6B95-D3(BJ)": -99.9, "PBE0-D3(BJ)": -93.5, "r²SCAN-D4": -95.5, "range": "6.6 kJ/mol, 7% of their mean size", "signs": "agree"}, "entropy_at_298_K_J_mol_K": -199.1, "parting": ["Cu–O 1.96 Å, order 0.55; summed over that group's 2 donor atoms, 0.95", "Al–C 2.00 Å, order 0.98"], "forming": ["Cu–C 2.77 Å, order 0.07", "Al–O 1.95 Å, order 0.39"], "charge_on_the_first_reactants_atoms_e": 0.35, "spin_on_them": 1.0}, {"what": "an intermediate with both the old and the new bonds", "enthalpy_over_the_free_reactants_at_298_K_kJ_mol": {"ωB97M-V": -92.2, "PW6B95-D3(BJ)": -93.5, "PBE0-D3(BJ)": -86.0, "r²SCAN-D4": -93.2, "range": "7.5 kJ/mol, 8% of their mean size", "signs": "agree"}, "entropy_at_298_K_J_mol_K": -202.2, "parting": ["Cu–O 2.00 Å, order 0.47; summed over that group's 2 donor atoms, 0.60", "Al–C 2.13 Å, order 0.56"], "forming": ["Cu–C 2.15 Å, order 0.57", "Al–O 1.84 Å, order 0.59"], "other_bonds_between_the_two": ["Cu–Al 2.65 Å, order 0.13", "Cu–H 2.06 Å, order 0.12"], "charge_on_the_first_reactants_atoms_e": 0.22, "spin_on_them": 0.89}]}], "rates": {"°C": [100, 200, 300, 400], "log10_rate_constant_cm3_per_molecule_and_s": {"ωB97M-V": [-14.6, -15.0, -15.3, -15.4], "PW6B95-D3(BJ)": [-14.2, -14.7, -15.0, -15.2], "PBE0-D3(BJ)": [-15.6, -15.9, -16.0, -16.0], "r²SCAN-D4": [-14.7, -15.2, -15.4, -15.5], "range": [1.4, 1.2, 1.0, 0.8]}, "ωB97M-V_log10_chance_per_collision": [-5.0, -5.5, -5.8, -6.0], "ωB97M-V_limited_at_300_°C_by": "a saddle", "ωB97M-V_tunnelling_factor_at_the_highest_saddle": [1.0, 1.0, 1.0, 1.0]}, "doubts": ["Some of these results are doubtful; see the notes after them."], "notes_on_the_results": {"doubts": ["Only one of the two searches found the lowest saddle, and it found no other near it. So this pair's saddles are easily missed, and a far lower one may exist.", "Its highest saddle lies below the free reactants in electronic energy, where transition-state theory overstates the rate. No barrier was sought on the way into the complex before it."]}, "run_times": ["search over shapes, conformers and spins, with the learned potential OrbMol-v2, 2 runs (29 atoms): 70 to 95 s each on 16 vCPUs (AMD EPYC, Intel Xeon).", "ωB97X-D3(BJ) relaxations and vibrations, and single points in four functionals, in PySCF, 2 runs (29 atoms): 1,749 to 5,651 s each on 16 vCPUs (AMD EPYC).", "search over shapes, conformers and spins, with the learned potential OrbMol-v2, 2 runs (22 atoms): 68 to 98 s each on 4 vCPUs (AMD EPYC).", "ωB97X-D3(BJ) relaxations and vibrations, and single points in four functionals, in PySCF, 2 runs (22 atoms): 856 to 5,231 s each on 8 vCPUs (AMD EPYC).", "search for a reaction's path, with the learned potential OrbMol-v2 (51 atoms): 7,403 s on 16 vCPUs (AMD EPYC).", "ωB97X-D3(BJ) saddle search and vibrations, and single points in four functionals, in PySCF, 3 runs (51 atoms): 34,632 to 49,577 s each on 32 vCPUs (AMD EPYC, Intel Xeon).", "ωB97X-D3(BJ) relaxation of a complex, its vibrations, and single points in four functionals, in PySCF, 5 runs (51 atoms): 34,167 to 42,571 s each on 32 vCPUs (AMD EPYC).", "search for a reaction's path, with the learned potential OrbMol-v2 (51 atoms): 5,204 s on 32 vCPUs (AMD EPYC)."]}